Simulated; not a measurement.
{"formula": "AuF2", "space_group": "Cmce", "property": "band gap", "method": {"name": "HSE06, without phonons or spin–orbit coupling, but for the values that name the coupling", "program": "dft", "known_error": "We have no test on such magnets, and in our tests on 44 magnetic insulators of 3d metals HSE06 missed the measured gap by 0.7 eV on average."}, "notes": ["HSE06's band edges were sought on its k-mesh, at points where the ground state's bands lie at or near their edges, and where its own levels pointed to a narrower gap. So a place that symmetry doesn't fix is usually taken from those bands, and is only rough.", "That is with the moments along c, and is only an estimate, since a magnet's band edges may be other states in the two methods.", "Coordinates of k are in the reciprocal axes of the conventional cell.", "The remaining notes are on the crystal's structure and ground state.", "r²SCAN+rVV10 can choose the wrong magnetic order, or give one to a crystal that really has none."], "caution": "The crystal's structure or ground state is in some doubt; see the notes after the results.", "values": {"band_gap_eV": 2.22, "gap_type": "indirect", "valence_top_at": "zone-boundary point k = (0, 0, 0.5)", "conduction_bottom_at": "near k = (0.5, 0, 0.5)", "least_direct_gap_eV": 2.5, "least_direct_gap_at": "zone-boundary point k = (0.5, 0.5, 0.5)", "band_gap_with_spin_orbit_eV": 2.1, "sizes_of_the_largest_moments_within_atomic_spheres_μB": {"Au": 0.56}}, "structure": {"cell": {"a": 5.908, "b": 5.921, "c": 5.088}, "sites": [["Au", "4a", 0, 0, 0], ["F", "8e", 0.25, 0.1309, 0.25]], "relaxed_in": "r²SCAN+rVV10", "starting_structure": "a guess, made by putting other elements into another crystal's structure, and relaxing or resizing it with learned potentials"}, "ground_state": {"method": "r²SCAN+rVV10", "program": "dft", "energy_above_hull_meV_per_atom": 71, "band_gap_eV": 0.71, "band_gap_with_spin_orbit_eV": 0.59, "magnetic_order": "antiferromagnetic"}, "notes_on_the_results": {"notes": ["The gap with spin–orbit coupling is HSE06's, less the 0.12 eV that the coupling takes from the gap in r²SCAN+rVV10 on this structure.", "The remaining notes are on the crystal's structure and ground state.", "The crystal's relaxation moved far from the starting structure."]}, "run_times": {"this_property": ["HSE06 single point with band energies (6 atoms, 72 k-points, bands at 4 k-points, spin-polarised): 14 s on 16 vCPUs (Intel Xeon)."]}}